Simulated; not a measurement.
{"series": "Wet etching by OH⁻, with no further water molecules: Ge(GeH₃)–GeH₃, with H or OH on the centre", "what_changes": "the number of OH groups on the centre", "about": "These values are gathered from the members' own records, and the series may have further members that aren't given here. A pair of members is compared in the methods that have both. The methods disagree on it if two put it in opposite orders, each by more than any stated margin, and it's otherwise too close to tell if one is within that margin. Signs are counted likewise. A percentage is null where the mean size is within the margin. Agreement between methods doesn't show that they're right.", "quantities": [{"quantity": "the free-energy barrier at 25 °C, in kJ/mol, as the largest rise from the separate reactants, their complex or an intermediate", "methods_and_checks": ["Each cluster is a free molecule, whose name gives the bond that breaks after a dash, or as atoms 1 and 2 of its SMILES, and one step's rate isn't a film's etch rate. The functionals' values are def2-TZVPD single points by PySCF 2.15.1, in SMD water unless another continuum is named, on B3LYP-D4's structures, which a learned potential proposed, and with B3LYP-D4's vibrations. Any CCSD(T) is Psi4 1.11's DLPNO, with MP2's correction to the basis limit and ωB97M-V's solvation. The separate reactants are the cluster alone, and the etchant with its waters, each at 1 mol/L but for water, which is pure. Every method's barrier is along the path whose top is the lowest found by ωB97M-V, though it may start from a minimum beside that path, and every method's highest free energy is on that same path, which needn't be the lowest by the other methods. These calculations missed their check against measurements. ωB97M-V's barriers are 13 kJ/mol (17%) off on average for molecules in water, and order 49 of 53 clearly different pairs rightly, but its differences are about as far off as the measured ones are large. Against films' etch rates it's 27 kJ/mol (30%) off for Si, Ge and their compounds, and 44 (54%) too low for metals' oxides. It orders only 24 of 35 clear pairs of films rightly, and wrongly makes nitride faster than silica in dilute HF, and Ge slower than Si in H₂O₂.", "The continuum alone hydrates a small ion too weakly, so with few waters the separate reactants lie too high, by tens of kJ/mol where there are none, and the levels above them are too low. The barrier can still be much higher, with so little water to carry a proton or hydrate the group that leaves.", "Water's own path also runs in such a bath, so a barrier above water's doesn't mean that this etchant slows the step."], "members": [{"member": "GeH₂(GeH₃)–GeH₃", "note": "Associative.", "ωB97M-V": 72.3, "PBE0-D3(BJ)": 66.1, "r²SCAN-D4": 57.2, "LC-ωPBE-D3(BJ)": 87.6, "CCSD(T)": 80.7, "ωB97M-V in C-PCM": 50.7}, {"member": "Ge(GeH₃)(OH)₂–GeH₃", "note": "Associative.", "ωB97M-V": 49.6, "PBE0-D3(BJ)": 52.0, "r²SCAN-D4": 42.8, "LC-ωPBE-D3(BJ)": 55.0, "ωB97M-V in C-PCM": 40.2}], "agreement": {"margin": 4.0, "all methods": {"on_each_member's_sign": {"agree": 2, "disagree": 0}, "on_each_pair's_order": {"agree": 1, "disagree": 0}}, "PBE0-D3(BJ) against ωB97M-V": {"on_each_member's_sign": {"agree": 2, "disagree": 0}, "on_each_pair's_order": {"agree": 1, "disagree": 0}, "mean_difference": -1.9, "mean_absolute_difference_as_percent_of_the_mean_size": 7.1, "mean_absolute_difference_in_changes_between_members_as_percent_of_their_mean_size": 37.9}, "r²SCAN-D4 against ωB97M-V": {"on_each_member's_sign": {"agree": 2, "disagree": 0}, "on_each_pair's_order": {"agree": 1, "disagree": 0}, "mean_difference": -10.9, "mean_absolute_difference_as_percent_of_the_mean_size": 18.0, "mean_absolute_difference_in_changes_between_members_as_percent_of_their_mean_size": 36.6}, "LC-ωPBE-D3(BJ) against ωB97M-V": {"on_each_member's_sign": {"agree": 2, "disagree": 0}, "on_each_pair's_order": {"agree": 1, "disagree": 0}, "mean_difference": 10.3, "mean_absolute_difference_as_percent_of_the_mean_size": 17.0, "mean_absolute_difference_in_changes_between_members_as_percent_of_their_mean_size": 43.6}, "ωB97M-V in C-PCM against ωB97M-V": {"on_each_member's_sign": {"agree": 2, "disagree": 0}, "on_each_pair's_order": {"agree": 1, "disagree": 0}, "mean_difference": -15.5, "mean_absolute_difference_as_percent_of_the_mean_size": 25.4, "mean_absolute_difference_in_changes_between_members_as_percent_of_their_mean_size": 53.7}}}, {"quantity": "the path's highest free energy above the separate reactants at 25 °C, in kJ/mol", "methods_and_checks": ["Each cluster is a free molecule, whose name gives the bond that breaks after a dash, or as atoms 1 and 2 of its SMILES, and one step's rate isn't a film's etch rate. The functionals' values are def2-TZVPD single points by PySCF 2.15.1, in SMD water unless another continuum is named, on B3LYP-D4's structures, which a learned potential proposed, and with B3LYP-D4's vibrations. Any CCSD(T) is Psi4 1.11's DLPNO, with MP2's correction to the basis limit and ωB97M-V's solvation. The separate reactants are the cluster alone, and the etchant with its waters, each at 1 mol/L but for water, which is pure. Every method's barrier is along the path whose top is the lowest found by ωB97M-V, though it may start from a minimum beside that path, and every method's highest free energy is on that same path, which needn't be the lowest by the other methods. These calculations missed their check against measurements. ωB97M-V's barriers are 13 kJ/mol (17%) off on average for molecules in water, and order 49 of 53 clearly different pairs rightly, but its differences are about as far off as the measured ones are large. Against films' etch rates it's 27 kJ/mol (30%) off for Si, Ge and their compounds, and 44 (54%) too low for metals' oxides. It orders only 24 of 35 clear pairs of films rightly, and wrongly makes nitride faster than silica in dilute HF, and Ge slower than Si in H₂O₂.", "The continuum alone hydrates a small ion too weakly, so with few waters the separate reactants lie too high, by tens of kJ/mol where there are none, and the levels above them are too low. The barrier can still be much higher, with so little water to carry a proton or hydrate the group that leaves.", "Water's own path also runs in such a bath, so a barrier above water's doesn't mean that this etchant slows the step."], "members": [{"member": "GeH₂(GeH₃)–GeH₃", "ωB97M-V": 72.3, "PBE0-D3(BJ)": 66.1, "r²SCAN-D4": 57.2, "LC-ωPBE-D3(BJ)": 87.6, "CCSD(T)": 80.7, "ωB97M-V in C-PCM": 43.2}, {"member": "Ge(GeH₃)(OH)₂–GeH₃", "ωB97M-V": 26.8, "PBE0-D3(BJ)": 21.4, "r²SCAN-D4": 5.6, "LC-ωPBE-D3(BJ)": 33.2, "ωB97M-V in C-PCM": -8.4}], "agreement": {"margin": 4.0, "all methods": {"on_each_member's_sign": {"agree": 1, "disagree": 1}, "on_each_pair's_order": {"agree": 1, "disagree": 0}}, "PBE0-D3(BJ) against ωB97M-V": {"on_each_member's_sign": {"agree": 2, "disagree": 0}, "on_each_pair's_order": {"agree": 1, "disagree": 0}, "mean_difference": -5.8, "mean_absolute_difference_as_percent_of_the_mean_size": 11.7, "mean_absolute_difference_in_changes_between_members_as_percent_of_their_mean_size": 1.8}, "r²SCAN-D4 against ωB97M-V": {"on_each_member's_sign": {"agree": 2, "disagree": 0}, "on_each_pair's_order": {"agree": 1, "disagree": 0}, "mean_difference": -18.1, "mean_absolute_difference_as_percent_of_the_mean_size": 36.6, "mean_absolute_difference_in_changes_between_members_as_percent_of_their_mean_size": 13.4}, "LC-ωPBE-D3(BJ) against ωB97M-V": {"on_each_member's_sign": {"agree": 2, "disagree": 0}, "on_each_pair's_order": {"agree": 1, "disagree": 0}, "mean_difference": 10.8, "mean_absolute_difference_as_percent_of_the_mean_size": 21.9, "mean_absolute_difference_in_changes_between_members_as_percent_of_their_mean_size": 19.6}, "ωB97M-V in C-PCM against ωB97M-V": {"on_each_member's_sign": {"agree": 1, "disagree": 1}, "on_each_pair's_order": {"agree": 1, "disagree": 0}, "mean_difference": -32.1, "mean_absolute_difference_as_percent_of_the_mean_size": 64.9, "mean_absolute_difference_in_changes_between_members_as_percent_of_their_mean_size": 13.4}}}]}